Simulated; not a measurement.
{"property": "ideal shear strength", "host": "GaAs", "host_structure": "zinc-blende", "load": "shear on (1 1 1) along [1 1 -2]", "guest": "N on 1 of 8 As sites", "cell": "Ga8As7N", "series": ["The ideal strength of zinc-blende GaAs in shear on (1 1 1) along [1 1 -2], with a guest on 1 of 8 As sites", "The ideal strength of zinc-blende GaAs in shear on (1 1 1) along [1 1 -2], by its share of N on As sites"], "definition": "The crystal's (1 1 1) planes, whose normal is z, are sheared evenly towards [1 1 -2], which is x, with its atoms and the other five stresses relaxed. The guests form an ordered, neutral superlattice, whether or not so much would dissolve. Its planes of guests can set the peak, so a random solution's strength may be quite different. The ideal strength is the first peak of the true stress against the engineering strain, along a path that keeps the cell's periodicity and the symmetry that the load leaves. It is an upper bound for a crystal with no defects, and real ones usually fail far below it.", "method": "r²SCAN, PBEsol and RPBE each relaxed the crystal and followed its own path, in VASP 6.6.1 (a patched build), in a cell of 16 atoms with 216 k-points and Gaussian smearing of 0.1 eV. All values are from plane waves to 600 eV and the PAW datasets Ga_h, As_d and N_GW_new. Stresses were corrected for the basis's Pulay stress. An optimiser of ours relaxed whatever the load's symmetry leaves free, until what was left should change the stress by about 1% or 0.02 GPa, though a point, even the peak, can be some 6% high where the crystal is about to give way. The highest point was then nudged, within that symmetry, and relaxed again more tightly. A fall of under 2% or 0.1 GPa isn't counted as a peak. The peak is the highest calculated point, so its strain can be off by half a step, and its stress can be about 2% low. HSE06 is a single point at r²SCAN's peak, on 8 k-points. Its stress is the slope of its energy along that path, with r²SCAN's change to the finer mesh added, so it only estimates its own peak. The runs had no spin, and at the highest stress a start from parallel moments found no lower state. With no load, the cell was also relaxed from a shake, which found nothing over 0.015 eV lower. It was then relaxed with each unlike bond of the guest pulled open by 1 Å, and with two open, which found nothing over 0.01 eV lower. The pure host's path, on its own usual k-mesh, was tested near its highest stress, and further back if it was unstable there. The test took the phonons by finite displacements (Phonopy), at the 16 wavevectors of a supercell of 32 atoms with 64 k-points, and long waves in every direction from the elastic constants under that stress. It misses instabilities at other wavevectors, and any that has healed by that strain. Wavevectors are in the conventional cell's reciprocal vectors. Gaps are those on the k-mesh. There is no spin–orbit coupling, zero-point motion or temperature.", "known_errors": "Values of this sort haven't been checked against measurements. In a sample of cases, a finer k-mesh with less smearing moved most peaks by under 1%, but several metals' by up to 7%. Where a curve pauses, the mesh can also decide whether that pause counts as the first peak, and so change the value severalfold. Single points in a second code, our DFT code, on the same structures gave most peak stresses within 2%, and all over 1 GPa within 6%. Where PBEsol's peak was estimated in the same way as HSE06's, as a test, it missed that functional's own by 1% at the median, but by over 10% in a few cases. With free carriers the first slope is less certain than the peak. On the finer mesh with less smearing it rose by 6% with B in Si, though it didn't move with Si in AlN.", "doubts": ["Some of these results are doubtful; see the notes after them."], "peak_stress_GPa": {"r2SCAN": 5.9, "PBEsol": 4.46, "RPBE": 4.82, "HSE06": 5.91}, "agreement": "The methods span 1.45 GPa, or 28% of their mean size.", "strain_at_the_peak_percent": {"r2SCAN": 29.8, "PBEsol": 24.5, "RPBE": 28.0}, "how_the_path_ends": {"r2SCAN": "The stress falls steeply or the crystal gives way between the peak and a strain of 30.6%.", "PBEsol and RPBE": "The stress passes through a smooth peak."}, "earlier_instability": "Whether a distortion that the path forbids sets in earlier wasn't tested. In r²SCAN, in the pure host, no tested phonon or long wave is clearly unstable at a strain of 28.0%, where the stress is 97% of its highest.", "pure_host_peak_stress_on_the_same_k_points_GPa": {"r2SCAN": 6.35, "PBEsol": 5.04, "RPBE": 5.3}, "change_from_the_pure_host_percent": {"r2SCAN": -7.2, "PBEsol": -11.5, "RPBE": -9.1}, "agreement_on_the_change": "The methods agree on the sign. They span 4.3 percentage points, or 46% of their mean size.", "unstrained_crystal": {"space_group": "F-43m (216)", "conventional_cell_to_which_the_indices_refer_as_a_mean_over_the_supercell": {"r2SCAN": {"a_ang": 5.532}, "PBEsol": {"a_ang": 5.522}, "RPBE": {"a_ang": 5.663}}, "volume_that_the_guest_adds_good_to_about_1_r2SCAN_ang3": -26.0, "structure_r2SCAN": {"cell_ang": [[-2.258, 3.912, 6.388], [-2.258, -3.912, 6.388], [4.517, 0.0, 6.388]], "atoms_ang": ["Ga 0.000 0.000 0.275", "Ga 1.999 0.000 3.102", "As 2.269 0.000 5.582", "Ga -1.000 -1.731 3.102", "As -1.134 -1.965 5.582", "Ga 1.121 -1.941 6.394", "As 1.134 -1.965 8.790", "Ga -1.000 1.731 3.102", "As -1.134 1.965 5.582", "Ga 1.121 1.941 6.394", "As 1.134 1.965 8.790", "Ga -2.242 0.000 6.394", "As -2.269 0.000 8.790", "Ga 0.000 0.000 9.564", "As 0.000 0.000 11.977", "N 0.000 0.000 2.395"]}}, "path_r2SCAN": {"columns": ["strain_percent", "stress_GPa", "energy_meV_per_atom", "volume_change_percent", "strain_along_z_percent", "the_Ga–As_bond_that_stretches_most_ang", "gap_eV"], "rows": ["0.0 | 0.0 | 0.0 | 0.0 | 0.0 | 2.494 | 0.0", "1.4 | 0.52 | 0.5 | 0.0 | 0.0 | 2.497 | 0.0", "3.5 | 1.27 | 3.0 | 0.0 | 0.0 | 2.503 | 0.0", "7.0 | 2.41 | 11.7 | -0.1 | 0.0 | 2.515 | 0.04", "10.5 | 3.38 | 25.3 | -0.2 | 0.1 | 2.53 | 0.03", "14.0 | 4.18 | 43.1 | -0.4 | 0.1 | 2.547 | 0.03", "17.5 | 4.81 | 64.5 | -0.7 | 0.1 | 2.567 | 0.0", "21.0 | 5.3 | 88.7 | -1.1 | 0.0 | 2.594 | 0.0", "24.5 | 5.66 | 115.1 | -1.5 | -0.1 | 2.625 | 0.0", "28.0 | 5.88 | 142.6 | -2.1 | -0.3 | 2.669 | 0.0", "29.8 | 5.9 | 156.7 | -2.4 | -0.4 | 2.715 | 0.0", "30.6 | 5.16 | 160.7 | -1.9 | -0.2 | 3.145 | 0.0"]}, "path_PBEsol_strain_percent_and_stress_GPa": "0.0 0.0; 1.4 0.46; 3.5 1.11; 7.0 2.09; 10.5 2.91; 14.0 3.55; 17.5 4.04; 21.0 4.35; 24.5 4.46; 28.0 4.41; 31.5 3.6", "path_RPBE_strain_percent_and_stress_GPa": "0.0 0.0; 1.4 0.44; 3.5 1.06; 7.0 2.01; 10.5 2.82; 14.0 3.49; 17.5 4.02; 21.0 4.42; 24.5 4.69; 28.0 4.82; 29.8 4.82; 31.5 4.05", "at_the_highest_stress_r2SCAN": {"space_group": "Cm (8)", "stresses_xx_yy_zz_yz_xz_xy_GPa_tension_positive": [0.0, 0.02, 0.01, 0.0, 5.9, 0.0], "bonds_in_the_cell_with_their_lengths_unstrained_and_here_ang": ["1 Ga–As: 2.49 to 2.71", "1 Ga–As: 2.49 to 2.64", "2 Ga–As: 2.41 to 2.50", "2 Ga–As: 2.49 to 2.57", "2 Ga–As: 2.49 to 2.56", "2 Ga–As: 2.40 to 2.46", "2 Ga–As: 2.40 to 2.45", "5 more sets", "4 Ga–As: 2.40 to 2.39", "4 Ga–As: 2.49 to 2.46", "2 Ga–N: 2.12 to 2.06"], "structure": {"cell_ang": [[-0.233, 4.057, 6.363], [-0.233, -4.057, 6.363], [6.167, 0.0, 6.363]], "atoms_ang": ["Ga 0.151 0.000 0.367", "Ga 2.697 0.000 2.994", "As 4.087 0.000 5.325", "Ga -0.111 -1.762 3.178", "As 0.684 -2.007 5.598", "Ga 3.032 -1.918 6.303", "As 3.645 -2.009 8.679", "Ga -0.111 1.762 3.178", "As 0.684 2.007 5.598", "Ga 3.032 1.918 6.303", "As 3.645 2.009 8.679", "Ga -0.250 0.000 6.509", "As 0.352 0.000 8.870", "Ga 2.691 0.000 9.562", "As 3.619 0.000 11.884", "N 0.658 0.000 2.426"]}}, "gaps_there_on_HSE06's_mesh_eV": {"HSE06": 0.0, "r2SCAN": 0.0}, "notes_on_the_results": {"doubts": ["HSE06's estimate is rough, since on its coarser k-mesh the same estimate of r²SCAN's own stress is 11% off."]}, "run_times": ["r²SCAN relaxation of the crystal, in VASP, 2 runs (2 atoms): 92 to 220 s each on 16 vCPUs (AMD EPYC).", "r²SCAN relaxations of the crystal with its guest, in VASP (16 atoms): 2,496 s on 32 vCPUs (AMD EPYC).", "r²SCAN relaxation of the crystal, in VASP, 2 runs (16 atoms): 3,853 to 5,382 s each on 32 vCPUs (AMD EPYC, Intel Xeon).", "r²SCAN relaxations along the path, in VASP, 18 runs (16 atoms): 1,469 to 7,278 s each on 32 vCPUs (AMD EPYC, Intel Xeon).", "r²SCAN relaxations along the path, in VASP, 9 runs (2 atoms): 674 to 1,684 s each on 16 vCPUs (AMD EPYC).", "r²SCAN phonons and stiffness of the unstrained crystal, in VASP (32 atoms): 3,883 s on 32 vCPUs (AMD EPYC).", "r²SCAN phonons and stiffness of the strained crystal, in VASP (32 atoms): 16,834 s on 32 vCPUs (AMD EPYC).", "r²SCAN single point at the peak, and a trial of moments, in VASP (16 atoms): 2,344 s on 32 vCPUs (AMD EPYC).", "HSE06 single point at the peak, in VASP (16 atoms): 1,192 s on 32 vCPUs (Intel Xeon).", "r²SCAN single point at the peak, in VASP (16 atoms): 309 s on 32 vCPUs (AMD EPYC).", "PBEsol relaxation of the crystal, in VASP (16 atoms): 139 s on 32 vCPUs (AMD EPYC).", "PBEsol relaxations along the path, in VASP, 4 runs (16 atoms): 711 to 2,237 s each on 32 vCPUs (AMD EPYC, Intel Xeon).", "PBEsol relaxation of the crystal, in VASP (2 atoms): 13 s on 16 vCPUs (AMD EPYC).", "PBEsol relaxations along the path, in VASP (2 atoms): 571 s on 16 vCPUs (AMD EPYC).", "RPBE relaxation of the crystal, in VASP (16 atoms): 219 s on 32 vCPUs (AMD EPYC).", "RPBE relaxations along the path, in VASP, 4 runs (16 atoms): 1,168 to 2,516 s each on 32 vCPUs (AMD EPYC, Intel Xeon).", "RPBE relaxation of the crystal, in VASP (2 atoms): 30 s on 16 vCPUs (AMD EPYC).", "RPBE relaxations along the path, in VASP (2 atoms): 781 s on 16 vCPUs (AMD EPYC)."]}